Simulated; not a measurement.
{"material": "Pnma PtSi(011) on F-43m InP(110)", "family": "metals on semiconductors and insulators", "design": {"substrate": "InP", "film": "PtSi", "fit": 1}, "method": "One abrupt interface between two stoichiometric slabs in vacuum, at 0 K, with the film strained to the substrate. Indices are on the axes of each space group's standard setting. Each crystal was relaxed beforehand in r²SCAN+rVV10 in VASP. The learned potential PET-MAD ranked its faces and endings, and with D3 chose the arrangement, and but for magnetic metals and some other magnets set the film's thinning and inner displacements and each slab's far face, which DFT holds as they are. r²SCAN+rVV10 in our DFT code (PAW, 480 eV, dipole correction) relaxed up to 6 Å on each side of the interface, and the same atoms of each slab alone, for up to three pairs of endings. The values are those of the pair with the highest work of separation less the cost of its two cuts, which is the potential's less what the bare slabs gain in DFT. Band edges are those of the unstrained bulk crystals in HSE06, plus any spin–orbit shift from r²SCAN in VASP, lined up by the atoms' potentials in each slab's middle, and followed to the interface along any field there.", "check_against_measurements": {"summary": "The barriers were compared with published measurements on 249 pairs, whatever face was measured and with a pair's two barriers related by its measured gap, and were 0.45 eV off for electrons and 0.53 for holes (root mean square), with the largest misses on wide gaps. Their differences between two substrates under one metal beat predicting none, though for electrons only narrowly without the gaps of over 5 eV, but those between two metals on one substrate didn't: they were 0.44 eV off against 0.38, though 70% of those measured at 0.2 eV or more had the right sign. The works were compared with those of 62 pairs, mostly from liquid drops on ceramics or glass and then raised by 28% (the median by which the solid metals' calculated surface energies exceed their liquids' measured surface tensions), and were 0.76 J/m² too high on average, most of all on nitrides, SiC and diamond, and their differences were worse than predicting none (1.04 against 0.54 J/m²). The dipole is unchecked. Where two metals' barriers were calculated to differ by 0.65 eV or more, the measured difference was typically a third of that, so a ranking of metals is the calculation's, and may not hold in real contacts. The 25 electron barriers that were calculated at 0.6 eV or less, with 1.5 eV or more for holes, were 0.5 eV too low on average. About a fifth of the library was added after this comparison: most of its magnets, ordered alloys and semimetals, every crystal of over 24 atoms, and those with Pr, Nd or a noble gas. Eleven electron barriers with those metals, seven of them Cr's, were then 0.77 eV off, or 0.43 without Cr on BN, which was 2.2 eV too low. Three more were stopped unfinished.", "properties": {"electron barrier": {"bar": "missed, with an error in a change of substrate of 0.63 eV, against a bar of 0.40 and 1.31 for predicting no change", "least_change_taken_as_resolved": "0.65 eV"}, "hole barrier": {"bar": "missed, with an error in a change of substrate of 0.80 eV, against a bar of 0.40 and 1.71 for predicting no change", "least_change_taken_as_resolved": "0.8 eV"}}, "failed": {"a barrier's change between two metals on one substrate": "an error of 0.44 eV, against a bar of 0.40 and 0.38 for predicting no change", "work of separation": "an error in a change of 1.04 J/m², against a bar of 0.45 and 0.54 for predicting no change"}}, "known_limit": "Against measurements of liquid metals on crystals with a gap, this method's works of separation did worse than predicting no change. They are those of ideal, clean faces, and can be many times the measured ones, above all on diamond, SiC and nitrides. Our DFT code often warns that a k-mesh, which is shifted off Γ, lacks the crystal's symmetry. For 107 bulk crystals with that warning, the HSE06 gaps were within 0.1 eV of VASP's. Its effect on the slabs is untested.", "warnings": ["Nothing tests how far the two crystals would react in time, or whether this interface could be grown. Other faces, endings or oxygen contents can give very different values."], "substrate": {"formula": "InP", "space_group": "F-43m", "lattice_lengths_A": [5.886, 5.886, 5.886], "face": "(110)", "cells_in_the_ending": 1, "outer_planes_before_relaxing": "InP, InP at 2.1 Å", "on_the_relaxed_bare_face": "each element's outermost atom lies at a depth of 0.0 Å for P and 0.7 Å for In", "hse06_gap_eV": 1.38, "r2scan_rvv10_gap_without_spin_orbit_coupling_eV": 1.06, "spin_orbit_coupling_included": true, "bare_ionisation_energy_eV": 5.61, "bare_electron_affinity_eV": 4.23}, "film": {"formula": "PtSi", "space_group": "Pnma", "lattice_lengths_A": [5.611, 3.606, 5.932], "face": "(011)", "cells_in_the_ending": 1, "outer_planes_before_relaxing": "Si₂, Pt₂ at 0.9 Å, Pt₂ at 1.2 Å, Si₂ at 2.1 Å", "on_the_relaxed_bare_face": "each element's outermost atom lies at a depth of 0.0 Å for Si and 0.9 Å for Pt", "note": "The lattice lengths are the unstrained crystal's, and the bare levels the strained film's.", "bare_work_function_eV": 5.01}, "fit": "3 cells of PtSi(011) on 5 of InP(110), with [100] along [001], in 122.5 Å² and 206 atoms; the film is strained by +4.9% and −0.1% in the plane and −2.1% along its normal", "values": {"electron_barrier_eV": 0.45, "hole_barrier_eV": 0.94, "work_of_separation_J_per_m2": 1.52, "shortest_distance_across_A": 2.23, "interface_dipole_eV": 0.33}, "standard_errors": {}, "definitions": {"electron_barrier_eV": "The substrate's conduction edge less the Fermi level.", "hole_barrier_eV": "The Fermi level less the substrate's valence edge.", "work_of_separation_J_per_m2": "The energy to part the interface into two relaxed slabs, with the film still strained.", "shortest_distance_across_A": "The shortest distance between an atom of the substrate and one of the film.", "interface_dipole_eV": "How far joining raises the film's levels against the substrate's, from where a common vacuum level puts them."}, "search": ["the learned potential PET-MAD, with D3's dispersion, relaxed 32 placings, and has a work of separation of 1.61 J/m² for this one", "InP ends, before relaxing and in one cell of its face, in InP, InP at 2.1 Å", "PtSi ends, before relaxing and in one cell of its face, in Si₂, Pt₂ at 0.9 Å, Pt₂ at 1.2 Å, Si₂ at 2.1 Å"], "other_endings": [], "bonding": "shortest distance across 2.23 Å (Si–P, the film's atom first); contacts within 1.17 times their covalent radii and 0.7 Å of both atoms' shortest: Si–P 4.1 per nm² at 2.23–2.30 Å, Pt–P 0.8 per nm² at 2.57 Å, Pt–In 6.5 per nm² at 2.69–3.19 Å, Si–In 0.8 per nm² at 2.81 Å", "structure": {"cell_A": [[0.0, 5.886, 0.0], [-20.81, 0.0, 0.0], [0.0, 0.0, 48.0]], "symbols": "In P In P In P In P In P In P In P In P In P In P In P In P In P In P In P In P In P In P In P In P In P In P In P In P In P In P In P In P In P In P In P In P In P In P In P In P In P In P In P In P In P In P In P In P In P In P In P In P In P In P In P In P In P In P In P Si Si Pt Pt Pt Pt Si Si Si Si Pt Pt Pt Pt Si Si Si Si Pt Pt Pt Pt Si Si Si Si Pt Pt Pt Pt Si Si Si Si Pt Pt Pt Pt Si Si Si Si Pt Pt Pt Pt Si Si Si Si Pt Pt Pt Pt Si Si Si Si Pt Pt Pt Pt Si Si Si Si Pt Pt Pt Pt Si Si Si Si Pt Pt Pt Pt Si Si Si Si Pt Pt Pt Pt Si Si Si Si Pt Pt Pt Pt Si Si", "substrate_atoms": 110, "positions_from_the_learned_potential_A": [[-16.65, 5.47, 8.0], [-14.57, 4.23, 7.34], [-14.56, 2.93, 9.56], [-16.65, 1.47, 9.66], [-16.65, 5.87, 11.75], [-14.57, 4.38, 11.69], [-14.57, 2.94, 13.8], [-16.65, 1.47, 13.8], [-16.65, 0.0, 15.88], [-14.57, 4.41, 15.88], [-14.57, 2.94, 17.96], [-16.65, 1.47, 17.96], [-16.65, 0.0, 20.04], [-14.57, 4.41, 20.04], [-14.57, 2.94, 22.12], [-16.65, 1.47, 22.12], [-16.7, 0.0, 24.21], [-14.59, 4.47, 24.12], [-14.53, 2.95, 26.12], [-16.58, 1.47, 26.29], [-16.24, 0.2, 28.51], [-14.29, 4.33, 28.21], [-12.49, 5.47, 8.0], [-10.41, 4.23, 7.34], [-10.4, 2.93, 9.56], [-12.48, 1.47, 9.66], [-12.48, 5.87, 11.75], [-10.4, 4.38, 11.69], [-10.41, 2.94, 13.8], [-12.49, 1.47, 13.8], [-12.49, 0.0, 15.88], [-10.41, 4.41, 15.88], [-10.41, 2.94, 17.96], [-12.49, 1.47, 17.96], [-12.49, 0.0, 20.04], [-10.41, 4.41, 20.04], [-10.41, 2.94, 22.12], [-12.49, 1.47, 22.12], [-12.48, 5.87, 24.18], [-10.4, 4.43, 24.15], [-10.41, 2.89, 26.14], [-12.49, 1.46, 26.24], [-12.36, 0.2, 28.46], [-10.42, 4.49, 28.08], [-8.33, 5.47, 8.0], [-6.24, 4.23, 7.34], [-6.24, 2.93, 9.56], [-8.32, 1.47, 9.66], [-8.32, 5.87, 11.75], [-6.24, 4.38, 11.69], [-6.24, 2.94, 13.8], [-8.32, 1.47, 13.8], [-8.32, 0.0, 15.88], [-6.24, 4.41, 15.88], [-6.24, 2.94, 17.96], [-8.32, 1.47, 17.96], [-8.32, 0.0, 20.04], [-6.24, 4.41, 20.04], [-6.24, 2.94, 22.12], [-8.32, 1.47, 22.12], [-8.33, 0.02, 24.19], [-6.25, 4.46, 24.16], [-6.29, 3.01, 26.21], [-8.31, 1.48, 26.27], [-8.48, 0.19, 28.49], [-6.51, 4.38, 28.37], [-4.16, 5.47, 8.0], [-2.08, 4.23, 7.34], [-2.08, 2.93, 9.56], [-4.16, 1.47, 9.66], [-4.16, 5.87, 11.75], [-2.08, 4.38, 11.69], [-2.08, 2.94, 13.8], [-4.16, 1.47, 13.8], [-4.16, 0.0, 15.88], [-2.08, 4.41, 15.88], [-2.08, 2.94, 17.96], [-4.16, 1.47, 17.96], [-4.16, 0.0, 20.04], [-2.08, 4.41, 20.04], [-2.08, 2.94, 22.12], [-4.16, 1.47, 22.12], [-4.15, 0.0, 24.2], [-2.06, 4.42, 24.22], [-2.12, 2.93, 26.29], [-4.25, 1.52, 26.25], [-4.47, 0.29, 28.47], [-2.48, 4.52, 28.27], [-0.0, 5.47, 8.0], [-18.73, 4.23, 7.34], [-18.73, 2.93, 9.56], [-20.81, 1.47, 9.66], [-20.81, 5.87, 11.75], [-18.73, 4.38, 11.69], [-18.73, 2.94, 13.8], [0.0, 1.47, 13.8], [0.0, 0.0, 15.88], [-18.73, 4.41, 15.88], [-18.73, 2.94, 17.96], [0.0, 1.47, 17.96], [0.0, 0.0, 20.04], [-18.73, 4.41, 20.04], [-18.73, 2.94, 22.12], [0.0, 1.47, 22.12], [-20.79, 0.02, 24.24], [-18.75, 4.36, 24.28], [-18.7, 2.9, 26.43], [-0.02, 1.43, 26.4], [-0.32, 0.18, 28.72], [-18.36, 4.55, 28.42], [-19.02, 0.6, 40.66], [-15.55, 5.62, 40.66], [-20.41, 4.59, 39.95], [-16.94, 1.63, 39.94], [-17.58, 4.65, 39.69], [-0.23, 1.57, 39.69], [-18.99, 2.74, 39.06], [-15.52, 3.48, 39.07], [-17.36, 0.56, 37.84], [-0.02, 5.65, 37.85], [-18.78, 4.6, 37.03], [-15.3, 1.6, 37.03], [-15.91, 4.49, 36.84], [-19.37, 1.72, 36.83], [-17.31, 2.66, 35.97], [-20.79, 3.55, 35.97], [-15.62, 0.6, 34.86], [-19.08, 5.65, 34.9], [-17.05, 4.67, 34.04], [-20.48, 1.62, 34.12], [-0.3, 4.6, 33.88], [-17.61, 1.71, 33.83], [-15.56, 2.7, 32.99], [-19.06, 3.58, 32.95], [-0.05, 0.56, 31.93], [-17.5, 5.68, 31.82], [-1.41, 4.47, 31.26], [-18.82, 1.75, 31.27], [-19.5, 4.63, 30.69], [-15.95, 1.66, 30.75], [-0.02, 2.52, 30.13], [-17.38, 3.46, 30.12], [-12.08, 0.6, 40.66], [-8.61, 5.62, 40.66], [-13.48, 4.59, 39.95], [-10.0, 1.63, 39.94], [-10.64, 4.65, 39.69], [-14.11, 1.57, 39.69], [-12.05, 2.74, 39.06], [-8.59, 3.48, 39.07], [-10.43, 0.56, 37.84], [-13.89, 5.65, 37.85], [-11.84, 4.6, 37.03], [-8.36, 1.6, 37.03], [-8.97, 4.49, 36.84], [-12.43, 1.72, 36.83], [-10.37, 2.66, 35.97], [-13.86, 3.55, 35.97], [-8.67, 0.61, 34.85], [-12.15, 5.63, 34.88], [-10.09, 4.64, 34.07], [-13.53, 1.58, 34.03], [-14.16, 4.56, 33.86], [-10.67, 1.66, 33.72], [-8.6, 2.71, 32.95], [-12.1, 3.48, 33.09], [-13.95, 0.64, 31.79], [-10.45, 5.76, 31.8], [-15.44, 4.56, 31.31], [-11.93, 1.69, 30.73], [-12.53, 4.63, 31.1], [-8.95, 1.68, 30.71], [-13.99, 2.93, 30.0], [-10.43, 3.55, 30.11], [-5.14, 0.6, 40.66], [-1.68, 5.62, 40.66], [-6.54, 4.59, 39.95], [-3.07, 1.63, 39.94], [-3.7, 4.65, 39.69], [-7.17, 1.57, 39.69], [-5.12, 2.74, 39.06], [-1.65, 3.48, 39.07], [-3.49, 0.56, 37.84], [-6.96, 5.65, 37.85], [-4.9, 4.6, 37.03], [-1.43, 1.6, 37.03], [-2.03, 4.49, 36.84], [-5.5, 1.72, 36.83], [-3.43, 2.66, 35.97], [-6.92, 3.55, 35.97], [-1.77, 0.62, 34.88], [-5.25, 5.67, 34.89], [-3.19, 4.66, 34.15], [-6.59, 1.61, 33.99], [-7.24, 4.57, 33.89], [-3.73, 1.7, 33.73], [-1.65, 2.75, 33.06], [-5.17, 3.56, 33.04], [-6.93, 0.6, 31.77], [-3.48, 5.61, 31.88], [-8.4, 4.55, 31.3], [-4.9, 1.63, 30.76], [-5.49, 4.56, 30.91], [-2.12, 1.59, 31.03], [-6.91, 2.78, 29.99], [-3.34, 3.49, 30.12]], "relaxed_positions_A": [[-16.65, 5.47, 8.0], [-14.57, 4.23, 7.34], [-14.56, 2.93, 9.56], [-16.65, 1.47, 9.66], [-16.65, 5.87, 11.75], [-14.57, 4.38, 11.69], [-14.57, 2.94, 13.8], [-16.65, 1.47, 13.8], [-16.65, 0.0, 15.88], [-14.57, 4.41, 15.88], [-14.57, 2.94, 17.96], [-16.65, 1.47, 17.96], [-16.65, 0.0, 20.04], [-14.57, 4.41, 20.04], [-14.57, 2.94, 22.12], [-16.65, 1.47, 22.12], [-16.7, -0.0, 24.21], [-14.58, 4.48, 24.11], [-14.52, 2.96, 26.1], [-16.58, 1.48, 26.27], [-16.2, 0.22, 28.48], [-14.27, 4.35, 28.19], [-12.49, 5.47, 8.0], [-10.41, 4.23, 7.34], [-10.4, 2.93, 9.56], [-12.48, 1.47, 9.66], [-12.48, 5.87, 11.75], [-10.4, 4.38, 11.69], [-10.41, 2.94, 13.8], [-12.49, 1.47, 13.8], [-12.49, 0.0, 15.88], [-10.41, 4.41, 15.88], [-10.41, 2.94, 17.96], [-12.49, 1.47, 17.96], [-12.49, 0.0, 20.04], [-10.41, 4.41, 20.04], [-10.41, 2.94, 22.12], [-12.49, 1.47, 22.12], [-12.47, 5.88, 24.19], [-10.4, 4.43, 24.16], [-10.41, 2.92, 26.18], [-12.48, 1.47, 26.24], [-12.37, 0.23, 28.48], [-10.41, 4.51, 28.15], [-8.33, 5.47, 8.0], [-6.24, 4.23, 7.34], [-6.24, 2.93, 9.56], [-8.32, 1.47, 9.66], [-8.32, 5.87, 11.75], [-6.24, 4.38, 11.69], [-6.24, 2.94, 13.8], [-8.32, 1.47, 13.8], [-8.32, 0.0, 15.88], [-6.24, 4.41, 15.88], [-6.24, 2.94, 17.96], [-8.32, 1.47, 17.96], [-8.32, 0.0, 20.04], [-6.24, 4.41, 20.04], [-6.24, 2.94, 22.12], [-8.32, 1.47, 22.12], [-8.34, 0.02, 24.19], [-6.25, 4.47, 24.14], [-6.29, 3.01, 26.17], [-8.32, 1.49, 26.24], [-8.45, 0.22, 28.47], [-6.52, 4.38, 28.33], [-4.16, 5.47, 8.0], [-2.08, 4.23, 7.34], [-2.08, 2.93, 9.56], [-4.16, 1.47, 9.66], [-4.16, 5.87, 11.75], [-2.08, 4.38, 11.69], [-2.08, 2.94, 13.8], [-4.16, 1.47, 13.8], [-4.16, 0.0, 15.88], [-2.08, 4.41, 15.88], [-2.08, 2.94, 17.96], [-4.16, 1.47, 17.96], [-4.16, 0.0, 20.04], [-2.08, 4.41, 20.04], [-2.08, 2.94, 22.12], [-4.16, 1.47, 22.12], [-4.14, -0.01, 24.2], [-2.06, 4.4, 24.23], [-2.13, 2.9, 26.3], [-4.26, 1.5, 26.25], [-4.52, 0.29, 28.47], [-2.54, 4.51, 28.28], [-0.0, 5.47, 8.0], [-18.73, 4.23, 7.34], [-18.73, 2.93, 9.56], [-20.81, 1.47, 9.66], [-20.81, 5.87, 11.75], [-18.73, 4.38, 11.69], [-18.73, 2.94, 13.8], [0.0, 1.47, 13.8], [0.0, 0.0, 15.88], [-18.73, 4.41, 15.88], [-18.73, 2.94, 17.96], [0.0, 1.47, 17.96], [0.0, 0.0, 20.04], [-18.73, 4.41, 20.04], [-18.73, 2.94, 22.12], [0.0, 1.47, 22.12], [-20.79, 0.03, 24.25], [-18.75, 4.36, 24.28], [-18.71, 2.9, 26.43], [-0.02, 1.41, 26.44], [-0.35, 0.13, 28.76], [-18.3, 4.52, 28.45], [-19.07, 0.59, 40.75], [-15.6, 5.61, 40.76], [-20.47, 4.58, 40.04], [-17.0, 1.62, 40.04], [-17.63, 4.64, 39.78], [-0.29, 1.56, 39.78], [-19.04, 2.72, 39.16], [-15.58, 3.47, 39.16], [-17.42, 0.55, 37.94], [-0.07, 5.64, 37.94], [-18.83, 4.59, 37.13], [-15.36, 1.59, 37.12], [-15.96, 4.48, 36.93], [-19.42, 1.71, 36.92], [-17.36, 2.64, 36.06], [-20.85, 3.54, 36.06], [-15.63, 0.57, 34.94], [-19.07, 5.66, 34.97], [-17.08, 4.68, 34.01], [-20.49, 1.63, 34.17], [-0.28, 4.62, 33.97], [-17.6, 1.71, 33.93], [-15.57, 2.7, 33.04], [-19.07, 3.55, 33.0], [-0.02, 0.52, 31.99], [-17.49, 5.68, 31.82], [-1.41, 4.48, 31.35], [-18.8, 1.74, 31.32], [-19.49, 4.61, 30.72], [-15.93, 1.62, 30.76], [-0.02, 2.53, 30.18], [-17.34, 3.43, 30.14], [-12.13, 0.59, 40.75], [-8.67, 5.61, 40.76], [-13.53, 4.58, 40.04], [-10.06, 1.62, 40.04], [-10.69, 4.64, 39.78], [-14.16, 1.56, 39.78], [-12.11, 2.72, 39.16], [-8.64, 3.47, 39.16], [-10.48, 0.55, 37.94], [-13.95, 5.64, 37.94], [-11.89, 4.59, 37.13], [-8.42, 1.59, 37.12], [-9.02, 4.48, 36.93], [-12.49, 1.71, 36.92], [-10.43, 2.64, 36.06], [-13.91, 3.54, 36.06], [-8.68, 0.59, 34.92], [-12.15, 5.63, 34.94], [-10.09, 4.66, 34.09], [-13.57, 1.56, 34.06], [-14.16, 4.54, 33.97], [-10.69, 1.66, 33.83], [-8.65, 2.71, 32.98], [-12.12, 3.47, 33.15], [-13.94, 0.63, 31.81], [-10.44, 5.8, 31.83], [-15.44, 4.54, 31.4], [-11.94, 1.68, 30.77], [-12.5, 4.61, 31.16], [-8.9, 1.68, 30.7], [-14.01, 2.97, 30.0], [-10.41, 3.55, 30.16], [-5.2, 0.59, 40.75], [-1.73, 5.61, 40.76], [-6.59, 4.58, 40.04], [-3.12, 1.62, 40.04], [-3.76, 4.64, 39.78], [-7.23, 1.56, 39.78], [-5.17, 2.72, 39.16], [-1.7, 3.47, 39.16], [-3.54, 0.55, 37.94], [-7.01, 5.64, 37.94], [-4.96, 4.59, 37.13], [-1.48, 1.59, 37.12], [-2.09, 4.48, 36.93], [-5.55, 1.71, 36.92], [-3.49, 2.64, 36.06], [-6.97, 3.54, 36.06], [-1.76, 0.6, 34.96], [-5.26, 5.68, 34.96], [-3.21, 4.66, 34.2], [-6.63, 1.58, 34.01], [-7.23, 4.54, 33.98], [-3.74, 1.69, 33.81], [-1.68, 2.79, 33.15], [-5.2, 3.52, 33.12], [-6.91, 0.62, 31.78], [-3.47, 5.64, 31.94], [-8.4, 4.56, 31.37], [-4.87, 1.64, 30.77], [-5.47, 4.57, 31.02], [-2.08, 1.6, 31.13], [-6.9, 2.82, 29.99], [-3.32, 3.5, 30.17]], "largest_force_eV_per_A": 0.024}, "run_times": ["structure search with the learned potential PET-MAD and D3 (206 atoms): 333 s on 16 vCPUs (Intel Xeon).", "r²SCAN+rVV10 potentials and edges of a bulk crystal in our DFT code (2 atoms): 13 s on 16 vCPUs (Intel Xeon).", "HSE06 band edges of a bulk crystal in our DFT code (2 atoms): 19 s on 16 vCPUs (Intel Xeon).", "r²SCAN+rVV10 relaxation of a slab in our DFT code, 3 runs (96 to 206 atoms): 207 to 1,379 s each on 16 vCPUs (AMD EPYC).", "r²SCAN+rVV10 single point of a slab in our DFT code (206 atoms): 432 s on 60 vCPUs (Intel Xeon).", "r²SCAN+rVV10 single point of a slab in our DFT code, 2 runs (96 to 110 atoms): 121 to 165 s each on 16 vCPUs (AMD EPYC)."]}